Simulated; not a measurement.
{"material": "amorphous La₅₂Si₄₈ oxide", "family": "silicate, aluminate and oxynitride glasses", "design": {"Al": 0, "Mg": 0, "Sr": 0, "La": 52, "Y": 0, "Sc": 0, "Ta": 0, "Ti": 0, "nitrogen": 0}, "nominal_atomic_percent": {"La": 18.98, "Si": 17.52, "O": 63.5}, "method": "One small cell of this glass, which a learned potential quenched from the melt. r²SCAN in the DFT code relaxed the atoms without spin, in a cell whose volume the potential had set, and HSE06 was run on the result. A gap lies between a cell's highest filled and lowest empty levels at Γ, so tail and defect states count. The formation energy is from the elements' crystals and O₂ and N₂ molecules, with no correction. The quench is many orders of magnitude faster than any real melt's, and the glass has no hydrogen or pores, so a deposited film may be denser or lighter. This composition may crystallise or unmix when it is really melted.", "check_against_measurements": "None of these values has been checked against measurements.", "atoms_in_the_cell": {"La": 14, "O": 49, "Si": 14}, "shows_crystalline_order": false, "formation_energy_ev_per_atom": -3.37, "r2scan_gap_ev": 4.831, "hse06_gap_ev": 6.087, "relaxation": {"converged": true, "steps": 7, "energy_change_ev": -0.148, "largest_force_left_ev_per_angstrom": 0.047}, "structure_from_the_learned_potential": {"cubic_cell_side_angstrom": 10.444, "positions_angstrom": {"La": [[3.187, 1.173, 4.259], [10.178, 1.748, 4.274], [0.347, 4.775, 7.964], [7.053, 10.319, 4.98], [5.157, 2.22, 8.47], [4.583, 5.975, 6.923], [10.368, 5.225, 2.553], [6.054, 4.031, 3.976], [0.41, 8.054, 6.046], [3.466, 7.632, 3.028], [8.953, 0.185, 8.917], [2.336, 8.694, 9.154], [1.971, 2.134, 10.44], [6.856, 9.133, 1.051]], "O": [[4.57, 7.624, 5.172], [6.451, 7.173, 8.495], [8.679, 4.573, 4.236], [8.167, 0.763, 0.699], [9.924, 6.56, 0.836], [2.747, 9.287, 4.554], [2.169, 8.812, 1.35], [4.422, 1.852, 0.278], [1.748, 5.324, 6.202], [3.436, 3.78, 8.742], [9.441, 6.205, 6.359], [2.138, 5.827, 3.602], [1.566, 1.348, 5.979], [6.704, 5.866, 0.334], [7.775, 8.704, 3.216], [6.278, 9.848, 9.296], [6.79, 5.531, 5.763], [4.423, 2.603, 2.856], [0.55, 2.185, 8.381], [7.54, 2.062, 8.375], [10.074, 9.452, 2.119], [3.095, 6.387, 8.917], [4.112, 5.128, 0.56], [9.474, 2.889, 1.849], [6.4, 2.467, 6.035], [8.012, 1.392, 3.36], [1.458, 3.442, 4.178], [3.898, 4.359, 5.12], [4.754, 8.647, 7.488], [4.896, 7.674, 0.999], [5.462, 0.284, 2.249], [6.657, 2.689, 1.597], [7.441, 9.253, 7.052], [0.794, 0.067, 10.443], [8.644, 5.805, 9.107], [2.784, 0.829, 8.422], [1.585, 4.529, 10.306], [8.644, 8.442, 9.894], [1.555, 0.834, 2.408], [0.556, 10.024, 7.703], [4.689, 10.37, 5.665], [0.34, 7.233, 8.776], [5.412, 5.823, 2.698], [6.131, 4.613, 8.48], [8.761, 1.32, 6.164], [9.658, 9.714, 4.687], [2.555, 8.334, 6.828], [8.68, 3.883, 6.765], [10.096, 7.323, 3.745]], "Si": [[2.324, 4.699, 4.79], [3.846, 8.923, 5.916], [5.232, 1.797, 1.69], [3.063, 5.01, 9.759], [9.525, 7.086, 9.829], [6.997, 5.768, 9.163], [5.3, 6.097, 1.123], [1.049, 9.972, 1.527], [7.835, 2.47, 6.831], [8.373, 5.193, 5.725], [8.15, 1.941, 1.805], [6.274, 8.779, 8.074], [9.394, 8.719, 3.403], [1.381, 1.006, 7.553]]}}, "structure_relaxed_by_dft": {"cubic_cell_side_angstrom": 10.444, "positions_angstrom": {"La": [[3.111, 1.189, 4.3], [10.109, 1.856, 4.311], [0.355, 4.762, 7.961], [7.005, 10.319, 4.94], [5.104, 1.954, 8.498], [4.673, 5.985, 6.895], [10.377, 5.268, 2.555], [6.075, 4.04, 3.914], [0.411, 8.107, 6.009], [3.487, 7.662, 3.04], [8.973, 0.232, 8.906], [2.423, 8.633, 9.18], [1.98, 2.117, 0.064], [6.883, 9.086, 1.019]], "O": [[4.634, 7.716, 5.182], [6.466, 7.263, 8.534], [8.749, 4.489, 4.255], [8.189, 0.76, 0.691], [9.907, 6.577, 0.828], [2.725, 9.291, 4.583], [2.114, 8.758, 1.368], [4.418, 1.701, 0.337], [1.774, 5.195, 6.227], [3.484, 3.628, 8.811], [9.492, 6.186, 6.321], [2.109, 5.887, 3.662], [1.541, 1.438, 6.046], [6.712, 5.929, 0.342], [7.758, 8.726, 3.212], [6.222, 9.933, 9.298], [6.836, 5.539, 5.683], [4.461, 2.507, 2.9], [0.559, 2.171, 8.452], [7.473, 2.055, 8.369], [10.016, 9.442, 2.063], [3.15, 6.281, 8.861], [4.142, 5.067, 0.548], [9.456, 2.924, 1.846], [6.356, 2.506, 6.018], [8.01, 1.417, 3.352], [1.509, 3.444, 4.11], [3.94, 4.407, 5.06], [4.717, 8.689, 7.537], [4.825, 7.666, 0.913], [5.544, 0.203, 2.29], [6.645, 2.652, 1.589], [7.382, 9.33, 7.056], [0.805, 0.041, 10.432], [8.648, 5.866, 9.091], [2.784, 0.764, 8.434], [1.619, 4.513, 10.288], [8.682, 8.481, 9.848], [1.526, 0.79, 2.406], [0.529, 10.038, 7.68], [4.624, 10.439, 5.736], [0.392, 7.221, 8.796], [5.393, 5.874, 2.671], [6.151, 4.717, 8.44], [8.706, 1.35, 6.175], [9.664, 9.758, 4.658], [2.544, 8.315, 6.829], [8.659, 3.879, 6.786], [10.081, 7.36, 3.748]], "Si": [[2.347, 4.695, 4.772], [3.831, 8.954, 5.938], [5.256, 1.705, 1.73], [3.116, 4.926, 9.733], [9.552, 7.12, 9.812], [7.005, 5.841, 9.169], [5.271, 6.11, 1.087], [1.015, 9.938, 1.515], [7.761, 2.491, 6.836], [8.408, 5.17, 5.713], [8.159, 1.943, 1.791], [6.243, 8.844, 8.09], [9.373, 8.758, 3.387], [1.375, 1.003, 7.592]]}}, "run_times": ["a learned potential's quench at 7 K/ps in LAMMPS, 4 melts to a run, 4 runs (400 atoms): 2,274 to 2,333 s each on 4 vCPUs (Intel Xeon).", "a learned potential's quench of 6 small cells in LAMMPS (82 atoms): 184 s on 4 vCPUs (AMD EPYC).", "r²SCAN relaxation, 6 runs (77 to 82 atoms): 36 to 179 s each on 16 vCPUs (AMD EPYC, Intel Xeon).", "r²SCAN single point, 6 runs (77 to 82 atoms): 8 to 16 s each on 16 vCPUs (AMD EPYC, Intel Xeon).", "HSE06 single point, 6 runs (77 to 82 atoms): 20 to 63 s each on 16 vCPUs (AMD EPYC, Intel Xeon)."]}